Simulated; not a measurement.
{"formula": "Cs3Ca2At2Br5", "space_group": "I4/mmm", "property": "effective masses", "method": {"name": "r²SCAN+rVV10 without spin–orbit coupling or phonons, as the bare bands' conductivity masses, averaged over each edge's carriers at 300 K", "program": "The DFT code and BoltzTraP2 26.3.1"}, "notes": ["A carrier's mass is the harmonic mean over directions.", "The distance to the next band is the least at one k-point, among the states within 0.1 eV of the edge.", "Spin–orbit coupling on its heavy atoms can change the masses markedly.", "Spin–orbit coupling splits a degenerate valence top, and can make the holes' density-of-states mass lighter.", "Values are capped at 50 mₑ. A heavier mass is only rough, and the interpolation's noise can make it far too light.", "The remaining notes are on the crystal's structure and ground state.", "Nearly all the compounds of At from which the hull is built are copies of like elements' compounds, so a missing competing phase is likelier than usual.", "Spin–orbit coupling, left out unless a result names it, is strong in At. In our r²SCAN tests it raised four astatides' formation energies by 0.2 eV per At atom, lowered KAtF₄'s by as much, and narrowed the astatides' gaps by up to 0.9 eV.", "The gap in r²SCAN+rVV10 is typically 20 to 30% too narrow, by our tests.", "With spin–orbit coupling a gap in r²SCAN+rVV10 is usually too narrow, so it needn't be nearer the real one than the gap without."], "caution": "Some of these results are doubtful; see the notes after them.", "structure": {"cell": {"a": 5.669, "c": 30.47}, "sites": [["Cs", "2a", 0, 0, 0], ["Cs", "4e", 0, 0, 0.1741], ["Ca", "4e", 0, 0, 0.4064], ["At", "4e", 0, 0, 0.3018], ["Br", "2b", 0, 0, 0.5], ["Br", "8g", 0, 0.5, 0.0901]], "relaxed_in": "r²SCAN+rVV10", "starting_structure": "a guess, made by putting other elements into another crystal's structure, with its cell estimated from like compounds, by learned potentials and a fit to DFT's volumes"}, "values": {"electron_mass_mₑ": 0.33, "electron_masses_by_direction_mₑ": {"in the ab plane": 0.32, "along c": 0.35}, "electron_density_of_states_mass_mₑ": 0.32, "effective_density_of_conduction_states_at_300_K_per_cm3": 4.6e+18, "conduction_bottom_at": "Γ", "distance_to_the_next_conduction_band_eV": 0.08, "hole_mass_mₑ": 3.0, "hole_masses_by_direction_mₑ": {"in the ab plane": 2.0, "along c": "over 50"}, "hole_density_of_states_mass_mₑ": 7.5, "effective_density_of_valence_states_at_300_K_per_cm3": 5.1e+20, "valence_top_at": "Γ", "distance_to_the_next_valence_band_eV": 0.0}, "ground_state": {"method": "r²SCAN+rVV10", "program": "dft", "energy_above_hull_meV_per_atom": 0, "magnetic_order": "none"}, "notes_on_the_results": {"notes": ["Holes, whose edge lies at Γ: 2.05 mₑ in the ab plane and 98 along c, with a harmonic mean of 3.04. Their density-of-states mass, with all bands and valleys, is 7.46 mₑ. Two bands meet at the edge, to within 5 meV."], "on_the_method": {"known_error": "We have no test on bands as narrow as its holes', whose masses depend strongly on the functional, and whose real carriers often hop as small polarons."}}, "run_times": {"this_property": ["r²SCAN+rVV10 single point with band energies (12 atoms, 25 k-points, bands at 18 k-points): 59 s on 4 vCPUs (Intel Xeon).", "r²SCAN+rVV10 single point with band energies, 5 runs (12 atoms, 25 k-points): from 29 s (bands at 45 k-points) to 1.8 min (bands at 320 k-points) on 16 vCPUs (Intel Xeon), summing to 5.7 min.", "BoltzTraP2, band interpolation and Boltzmann transport (12 atoms, 10 bands, 381 irreducible k-points): 8 s on 4 vCPUs (AMD EPYC).", "Together these used 96 vCPU-minutes."]}}